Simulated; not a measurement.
{"series": "On bare amorphous Al₂O₃, one Al atom takes 3 Cl and then one PMe₃ after another", "what_changes": "their number", "about": "These values are gathered from the members' own records, and the series may have further members that aren't given here. A pair of members is compared in the methods that have both. The methods disagree on it if two put it in opposite orders, each by more than any stated margin, and it's otherwise too close to tell if one is within that margin. Signs are counted likewise. A percentage is null where the mean size is within the margin. Agreement between methods doesn't show that they're right.", "quantities": [{"quantity": "the energy to take up the last ligand, in eV", "methods_and_checks": ["A model of a step in thermal atomic layer etching. Materials and reagents are varied systematically, so this pair needn't be a known or workable etch. Each value is the energy of its equation's right side less the left, so a large positive one is a very unfavourable step. What isn't in square brackets is a gas. Each gas is the one written molecule, though some would condense or form dimers, as those of Al and Ga do strongly. Plane-wave PAW DFT, with no zero-point terms. Learned potentials proposed the structures, r²SCAN+rVV10 converged them, and any other method is a single point on those. RPBE has no dispersion term, so can put a state that dispersion binds, as it does a large adsorbed molecule, far too high. This sort of step hasn't been checked against measurements on surfaces. With two or more ligands on the atom, one search alone can miss a far lower form. "], "members": [{"member": "1", "note": "[Al with 3 Cl, 3 H] + PMe₃ → [Al with 3 Cl and 1 PMe₃, 3 H]. With 3 Cl, 1 proton lies under the surface, and no way there was calculated. So that state's energy isn't that of binding on top. With 3 Cl, 1 of the surface's own O has changed site. That state's energy includes this, on which the methods can differ much. With 3 Cl, the Al atom has moved 2.4 Å from its site. With 3 Cl and 1 PMe₃, 1 proton lies under the surface, and no way there was calculated. So that state's energy isn't that of binding on top. With 3 Cl and 1 PMe₃, 1 of the surface's own O has changed site. That state's energy includes this, on which the methods can differ much. With 3 Cl and 1 PMe₃, the Al atom has moved 2.4 Å from its site, and is already partly removed. PMe₃ is trimethylphosphine. By a learned potential, the surface with 3 Cl on its Al atom and 3 H on its O atoms is metastable by about 0.7 eV. Its own record lists a doubt.", "r²SCAN+rVV10": -1.06, "HSE06-D3(BJ)": -1.15, "rev-vdW-DF2": -0.96, "ωB97M-V": -1.04}, {"member": "2", "note": "[Al with 3 Cl and 1 PMe₃, 3 H] + PMe₃ → [Al with 3 Cl and 2 PMe₃, 3 H]. With 3 Cl and 1 PMe₃, 1 proton lies under the surface, and no way there was calculated. So that state's energy isn't that of binding on top. With 3 Cl and 1 PMe₃, 1 of the surface's own O has changed site. That state's energy includes this, on which the methods can differ much. With 3 Cl and 1 PMe₃, the Al atom has moved 2.4 Å from its site, and is already partly removed. With 3 Cl and 2 PMe₃, 1 proton lies under the surface, and no way there was calculated. So that state's energy isn't that of binding on top. With 3 Cl and 2 PMe₃, 1 of the surface's own O has changed site. That state's energy includes this, on which the methods can differ much. With 3 Cl and 2 PMe₃, the Al atom has moved 3.7 Å from its site, and is already partly removed. PMe₃ is trimethylphosphine. By a learned potential, the surface with 3 Cl and 2 PMe₃ on its Al atom and 3 H on its O atoms is metastable by about 0.4 eV. Its own record lists a doubt.", "r²SCAN+rVV10": -0.15, "HSE06-D3(BJ)": -0.28, "rev-vdW-DF2": -0.22}]}, {"quantity": "the energy for the atom to leave with its ligands, in eV", "methods_and_checks": ["A model of a step in thermal atomic layer etching. Materials and reagents are varied systematically, so this pair needn't be a known or workable etch. Each value is the energy of its equation's right side less the left, so a large positive one is a very unfavourable step. What isn't in square brackets is a gas. Each gas is the one written molecule, though some would condense or form dimers, as those of Al and Ga do strongly. Plane-wave PAW DFT, with no zero-point terms. Learned potentials proposed the structures, r²SCAN+rVV10 converged them, and any other method is a single point on those. RPBE has no dispersion term, so can put a state that dispersion binds, as it does a large adsorbed molecule, far too high. This sort of step hasn't been checked against measurements on surfaces. With two or more ligands on the atom, one search alone can miss a far lower form. "], "members": [{"member": "1", "note": "[Al with 3 Cl and 1 PMe₃, 3 H] → [vacancy, 3 H] + AlCl₃(PMe₃). With 3 Cl and 1 PMe₃, 1 proton lies under the surface, and no way there was calculated. So that state's energy isn't that of binding on top. With 3 Cl and 1 PMe₃, 1 of the surface's own O has changed site. That state's energy includes this, on which the methods can differ much. With 3 Cl and 1 PMe₃, the Al atom has moved 2.4 Å from its site, and is already partly removed. Around the vacancy, 1 of the surface's own O has changed site. That state's energy includes this, on which the methods can differ much. By a learned potential, the surface with 3 Cl and 1 PMe₃ on its Al atom and 3 H on its O atoms is metastable by about 0.2 eV. Its own record lists a doubt.", "r²SCAN+rVV10": 2.66, "HSE06-D3(BJ)": 2.78, "rev-vdW-DF2": 2.39, "ωB97M-V": 2.84}, {"member": "2", "note": "[Al with 3 Cl and 2 PMe₃, 3 H] → [vacancy, 3 H] + AlCl₃(PMe₃)₂. With 3 Cl and 2 PMe₃, 1 proton lies under the surface, and no way there was calculated. So that state's energy isn't that of binding on top. With 3 Cl and 2 PMe₃, 1 of the surface's own O has changed site. That state's energy includes this, on which the methods can differ much. With 3 Cl and 2 PMe₃, the Al atom has moved 3.7 Å from its site, and is already partly removed. Around the vacancy, 1 of the surface's own O has changed site. That state's energy includes this, on which the methods can differ much. By a learned potential, the surface with 3 Cl and 2 PMe₃ on its Al atom and 3 H on its O atoms is metastable by about 0.4 eV. Its own record lists a doubt.", "r²SCAN+rVV10": 1.97, "HSE06-D3(BJ)": 2.17, "rev-vdW-DF2": 1.85, "RPBE": -0.26, "ωB97M-V": 2.23}]}, {"quantity": "the energy of the whole removal from this site, in eV", "methods_and_checks": ["A model of a step in thermal atomic layer etching. Materials and reagents are varied systematically, so this pair needn't be a known or workable etch. Each value is the energy of its equation's right side less the left, so a large positive one is a very unfavourable step. What isn't in square brackets is a gas. Each gas is the one written molecule, though some would condense or form dimers, as those of Al and Ga do strongly. Plane-wave PAW DFT, with no zero-point terms. Learned potentials proposed the structures, r²SCAN+rVV10 converged them, and any other method is a single point on those. RPBE has no dispersion term, so can put a state that dispersion binds, as it does a large adsorbed molecule, far too high. This sort of step hasn't been checked against measurements on surfaces. With two or more ligands on the atom, one search alone can miss a far lower form. "], "members": [{"member": "1", "note": "[surface] + 3 HCl + PMe₃ → [vacancy, 3 H] + AlCl₃(PMe₃). Around the vacancy, 1 of the surface's own O has changed site. That state's energy includes this, on which the methods can differ much. Its own record lists a doubt.", "r²SCAN+rVV10": -3.78, "HSE06-D3(BJ)": -3.75, "rev-vdW-DF2": -3.42, "RPBE": -3.04, "ωB97M-V": -3.52}, {"member": "2", "note": "[surface] + 3 HCl + 2 PMe₃ → [vacancy, 3 H] + AlCl₃(PMe₃)₂. Around the vacancy, 1 of the surface's own O has changed site. That state's energy includes this, on which the methods can differ much. Its own record lists a doubt.", "r²SCAN+rVV10": -4.63, "HSE06-D3(BJ)": -4.64, "rev-vdW-DF2": -4.18, "RPBE": -3.33, "ωB97M-V": -4.31}], "agreement": {"margin": 0.03, "all methods but RPBE": {"on_each_member's_sign": {"agree": 2, "disagree": 0}, "on_each_pair's_order": {"agree": 1, "disagree": 0}}, "all methods": {"on_each_member's_sign": {"agree": 2, "disagree": 0}, "on_each_pair's_order": {"agree": 1, "disagree": 0}}, "HSE06-D3(BJ) against r²SCAN+rVV10": {"on_each_member's_sign": {"agree": 2, "disagree": 0}, "on_each_pair's_order": {"agree": 1, "disagree": 0}, "mean_difference": 0.01, "mean_absolute_difference_as_percent_of_the_mean_size": 0.5, "mean_absolute_difference_in_changes_between_members_as_percent_of_their_mean_size": 4.7}, "rev-vdW-DF2 against r²SCAN+rVV10": {"on_each_member's_sign": {"agree": 2, "disagree": 0}, "on_each_pair's_order": {"agree": 1, "disagree": 0}, "mean_difference": 0.405, "mean_absolute_difference_as_percent_of_the_mean_size": 9.6, "mean_absolute_difference_in_changes_between_members_as_percent_of_their_mean_size": 10.6}, "ωB97M-V against r²SCAN+rVV10": {"on_each_member's_sign": {"agree": 2, "disagree": 0}, "on_each_pair's_order": {"agree": 1, "disagree": 0}, "mean_difference": 0.29, "mean_absolute_difference_as_percent_of_the_mean_size": 6.9, "mean_absolute_difference_in_changes_between_members_as_percent_of_their_mean_size": 7.1}, "RPBE against r²SCAN+rVV10": {"on_each_member's_sign": {"agree": 2, "disagree": 0}, "on_each_pair's_order": {"agree": 1, "disagree": 0}, "mean_difference": 1.02, "mean_absolute_difference_as_percent_of_the_mean_size": 24.3, "mean_absolute_difference_in_changes_between_members_as_percent_of_their_mean_size": 65.9}}}]}